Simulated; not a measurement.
{"series": "Adsorption of the hydrides of C, N, O and F on θ-TaN(0001), with a full layer of NH in the places of the next N, beyond DFT", "what_changes": "the element", "about": "These values are gathered from the members' own records, and the series may have further members that aren't given here. A pair of members is compared in the methods that have both. The methods disagree on it if two put it in opposite orders, each by more than any stated margin, and it's otherwise too close to tell if one is within that margin. Signs are counted likewise. A percentage is null where the mean size is within the margin. Agreement between methods doesn't show that they're right.", "quantities": [{"quantity": "adsorption energy, in eV", "methods_and_checks": ["Plane-wave PAW DFT, with one adsorbate in a periodic slab's cell. A learned potential proposed the poses, r²SCAN+rVV10 relaxed the best, and the other functionals took its lowest structure, which they relaxed again on metals and left as it was elsewhere, so another form may be lower in them. Each value is for the lowest structure found in which the adsorbate stays whole, counted from the clean slab and the free adsorbate, and is negative for binding. A member that reacted in every start, or in effect in its lowest structure, is missing. Reactions weren't searched for and no barrier was calculated, so a member with no remark on a lower product may be only metastable too. Members can also differ in their cell, as each one's coverage shows, and unlike surfaces in their slab's thickness and in how fully they're ended. The methods beyond DFT are single points on r²SCAN+rVV10's structures. The RPA takes the whole slab and PBEsol's orbitals, and rSE adds renormalised single excitations. A CCSD(T)-corrected value is RPA+rSE's on the slab, or failing that r²SCAN+rVV10's, plus CCSD(T)'s difference from it on a capped cluster."], "members": [{"member": "NH3", "note": "1.1 per nm²; hydrogen-bonded; in r²SCAN+rVV10 its class is unchecked against measurements; in RPA its class is unchecked against measurements", "RPA": -0.15, "r²SCAN+rVV10": -0.23, "rev-vdW-DF2": -0.19, "vdW-DF2": -0.2}, {"member": "H2O", "note": "1.1 per nm²; hydrogen-bonded; in r²SCAN+rVV10 its class is unchecked against measurements; in RPA its class is unchecked against measurements", "RPA": -0.21, "r²SCAN+rVV10": -0.32, "rev-vdW-DF2": -0.24, "vdW-DF2": -0.23}, {"member": "HF", "note": "1.1 per nm²; H partly bonded to the surface's Ta at 2.68 Å, hydrogen-bonded; in r²SCAN+rVV10 its class is unchecked against measurements; in RPA its class is unchecked against measurements", "RPA": -0.33, "r²SCAN+rVV10": -0.48, "rev-vdW-DF2": -0.39, "vdW-DF2": -0.32}], "agreement": {"margin": 0.05, "all methods": {"on_each_member's_sign": {"agree": 3, "disagree": 0}, "on_each_pair's_order": {"agree": 2, "disagree": 0, "too_close_to_tell": 1}}, "r²SCAN+rVV10 against RPA": {"on_each_member's_sign": {"agree": 3, "disagree": 0}, "on_each_pair's_order": {"agree": 3, "disagree": 0}, "mean_difference": -0.113, "mean_absolute_difference_as_percent_of_the_mean_size": 49.3, "mean_absolute_difference_in_changes_between_members_as_percent_of_their_mean_size": 38.9}, "rev-vdW-DF2 against RPA": {"on_each_member's_sign": {"agree": 3, "disagree": 0}, "on_each_pair's_order": {"agree": 2, "disagree": 0, "too_close_to_tell": 1}, "mean_difference": -0.0433, "mean_absolute_difference_as_percent_of_the_mean_size": 18.8, "mean_absolute_difference_in_changes_between_members_as_percent_of_their_mean_size": 16.7}, "vdW-DF2 against RPA": {"on_each_member's_sign": {"agree": 3, "disagree": 0}, "on_each_pair's_order": {"agree": 2, "disagree": 0, "too_close_to_tell": 1}, "mean_difference": -0.02, "mean_absolute_difference_as_percent_of_the_mean_size": 11.6, "mean_absolute_difference_in_changes_between_members_as_percent_of_their_mean_size": 33.3}}}]}